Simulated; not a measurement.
{"formula": "Ta12NbO33", "space_group": "C2", "property": "Bader charges", "method": {"name": "r²SCAN, with Bader's analysis of the density", "program": "our DFT code", "known_error": "In our tests on over 100 crystals, our DFT code's and VASP's mean charges of an element differed by 0.01 e in the median, and by about 0.3 e at most, in perchlorates, where our DFT code's match a calculation with all the electrons."}, "notes": ["Sites are numbered by element in the order of the structure's list, and are given only where an element's atoms differ by 0.05 e or more.", "A Bader charge is not an oxidation state: in a salt it's usually smaller, and in an alloy it also counts how the atoms share the space.", "Our own script averages the atoms' charges, and gives any maximum of the density on a bond between two like atoms of a non-metal or metalloid to those atoms.", "Electrons between the atoms, as in an electride, count as an atom's unless the density has a maximum there.", "The values leave out spin–orbit coupling.", "The remaining notes are on the crystal's structure and ground state.", "Without a U, r²SCAN can turn an insulating oxide or halide with moments into a metal.", "r²SCAN can give a metal moments that are too large, or that the real one lacks, and can choose the wrong order."], "caution": "The crystal's structure or ground state is in some doubt; see the notes after the results.", "values": {"mean_charges_e": {"Ta": 3.07, "Nb": 2.78, "O": -1.2}, "charges_of_unlike_sites_e": {"Ta1": 3.06, "Ta2": 3.13, "Ta3": 3.04, "Ta4": 3.04, "Ta5": 3.06, "Ta6": 3.06, "O1": -1.03, "O2": -1.17, "O3": -1.18, "O4": -1.18, "O5": -1.27, "O6": -1.18, "O7": -1.14, "O8": -1.27, "O9": -1.18, "O10": -1.17, "O11": -1.29, "O12": -1.17, "O13": -1.18, "O14": -1.19, "O15": -1.18, "O16": -1.26, "O17": -1.27}, "mean_basin_volumes_Å3": {"Ta": 9.3, "Nb": 10.8, "O": 15.1}}, "structure": {"cell": {"a": 22.361, "b": 3.836, "c": 17.788, "beta": 123.51}, "sites": [["Ta", "4c", 0.0377, 0.0048, 0.2887], ["Ta", "4c", 0.0846, 1, 0.6229], ["Ta", "4c", 0.1287, 0.5086, 0.2269], ["Ta", "4c", 0.1302, 0.9904, 0.9553], ["Ta", "4c", 0.2046, 1.0023, 0.5312], ["Ta", "4c", 0.2489, 0.4944, 0.134], ["Nb", "2a", 0, 0.2505, 0], ["O", "2b", 0, -0.0005, 0.5], ["O", "4c", 0.0235, 1.0029, 0.6729], ["O", "4c", 0.036, 0.5078, 0.1038], ["O", "4c", 0.0478, -0.001, 0.8423], ["O", "4c", 0.0516, 0.5043, 0.2727], ["O", "4c", 0.075, 0.9915, 0.0142], ["O", "4c", 0.083, 0.5001, 0.621], ["O", "4c", 0.108, 0.0061, 0.234], ["O", "4c", 0.1235, 0.0033, 0.4061], ["O", "4c", 0.1485, 1.0012, 0.5772], ["O", "4c", 0.151, 0.4931, 0.9913], ["O", "4c", 0.1723, 0.9967, 0.7493], ["O", "4c", 0.1821, 0.4998, 0.1771], ["O", "4c", 0.1957, 0.9954, 0.9185], ["O", "4c", 0.2061, 0.5041, 0.3491], ["O", "4c", 0.2221, 0.5027, 0.5198], ["O", "4c", 0.2254, 0.9948, 0.1025]], "relaxed_in": "r²SCAN", "starting_structure": "a guess, made by putting other elements into another crystal's structure, and relaxing or resizing it with learned potentials"}, "ground_state": {"method": "r²SCAN", "program": "our DFT code", "energy_above_hull_meV_per_atom": 25, "magnetic_order": "ferromagnetic", "kind_of_order_is_decided_in_this_method": false}, "notes_on_the_results": {"notes": ["The basins leave out 2% of the cell, where the density is under 0.001 electrons per bohr³.", "The remaining notes are on the crystal's structure and ground state.", "The magnetic order is undecided, since the lowest states are too close to rank with confidence.", "The ground state's Fermi level lies about 0.4 eV below a gap of about 2.8 eV, with 1 hole between them for every 46 atoms. A functional without exact exchange, or a high symmetry, can spread out a carrier that the real crystal traps."]}, "run_times": {"this_property": ["Our DFT code, r²SCAN single point with Bader charges (46 atoms, 300 k-points, spin-polarised): 15 min on 16 vCPUs (AMD EPYC)."]}}